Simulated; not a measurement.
{"formula": "K3WN3", "space_group": "Cmcm", "property": "Bader charges", "method": {"name": "r²SCAN, with Bader's analysis of the density", "program": "our DFT code", "known_error": "In our tests on over 100 crystals, our DFT code's and VASP's mean charges of an element differed by 0.01 e in the median, and by about 0.3 e at most, in perchlorates, where our DFT code's match a calculation with all the electrons."}, "notes": ["Sites are numbered by element in the order of the structure's list, and are given only where an element's atoms differ by 0.05 e or more.", "A Bader charge is not an oxidation state: in a salt it's usually smaller, and in an alloy it also counts how the atoms share the space.", "Our own script averages the atoms' charges, and gives any maximum of the density on a bond between two like atoms of a non-metal or metalloid to those atoms.", "The values leave out spin–orbit coupling.", "The remaining notes are on the crystal's structure and ground state.", "The gap in r²SCAN is typically 20 to 30% too narrow, by our tests."], "structure": {"cell": {"a": 12.137, "b": 7.096, "c": 6.458}, "sites": [["K", "4c", 0, 0.3618, 0.25], ["K", "8e", 0.2363, 0, 0], ["W", "4c", 0, 0.8493, 0.25], ["N", "4a", 0, 0, 0], ["N", "8g", 0.1229, 0.7021, 0.25]], "relaxed_in": "r²SCAN", "starting_structure": "a guess, made by putting other elements into another crystal's structure, and relaxing or resizing it with learned potentials"}, "values": {"mean_charges_e": {"K": 0.79, "W": 2.33, "N": -1.57}, "charges_of_unlike_sites_e": {"N1": -1.61, "N2": -1.55}, "mean_basin_volumes_Å3": {"K": 21.1, "W": 13.1, "N": 20.8}}, "ground_state": {"method": "r²SCAN", "program": "our DFT code", "energy_above_hull_meV_per_atom": 0, "magnetic_order": "none"}, "run_times": {"this_property": ["Our DFT code, r²SCAN single point with Bader charges (14 atoms, 126 k-points): 23 s on 4 vCPUs (Intel Xeon)."]}}